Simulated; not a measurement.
{"film": "amorphous In–Ga–Zn oxide (In:Ga:Zn = 2:1:2)", "defect": "two H in an oxygen vacancy", "series": "Pairs of H in oxygen vacancies in amorphous In–Ga–Zn oxide (In:Ga:Zn = 2:1:2), from site to site", "method": "Plane-wave PAW DFT in our DFT code, at the one k-point (¼, ¼, ¼) and at the film's own fixed lattice. r²SCAN found the structures, with the middle of a smooth cutoff at 330 eV in the searches and then at 540 eV. HSE06, DD-PBE0 and HISS are single points at those structures, at 510 eV. DD-PBE0 has 1/ε∞ = 0.265 of exact exchange, by the film's calculated ε∞, and HISS is a double range-separated hybrid. An even number of electrons was relaxed without spin, and then tested for a lower magnetic state in r²SCAN, but in the hybrids only at saddles with a narrow gap. \"HSE06, relaxed\" is no single point, but has each structure converged again in HSE06. At each charge DFT relaxed starting structures about the site, and for a full shell that stayed there a learned potential proposed more. The lowest form at the site was taken, which needn't be the lowest in the cell. Where hops were searched, it then settled, step by step, into any lower minimum that it reaches with its electrons kept, either over less than 0.2 eV or, if that minimum is no hop away, by a way no higher than its lowest hop. Values are for the settled form unless they say otherwise. At charge 0 only forms with both H on metals were searched, and others may lie lower. At +2, which was searched less widely, the pair is H₂, or one H on metal with a hydroxyl near it. A hop moves an O or H by over 1.5 Å to another site, or changes what an H is bonded to. It keeps any trapped electrons at every minimum and saddle on its way, and in r²SCAN has a barrier back of at least 0.15 eV. Its barrier is r²SCAN's highest saddle over the start, with no zero-point energy or correction for images. Where it has several, those within 0.1 eV of that one were tested too, and some lower ones, as where its prefactor is large. Its rate adds the waiting time over any of them that lengthens the wait by a quarter or more in some method. An untested one may still be the slowest. A rate is along that one way, and counts no time in any minimum but the start. A hop's end may fall further. A single hop may be undone, so these aren't the activation energies of diffusion. Climbing-image nudged elastic bands (NEBs) ran towards the likeliest neighbouring minima. A saddle was sought at each hump, and any that converged was relaxed down both sides, until saddles, or NEBs with no hump, joined the two ends, or a few rounds had run. The lowest hops found are given, with each sort of end in turn. Rates are from harmonic transition-state theory with quantum modes and no thermal expansion, times Skodje and Truhlar's tunnelling factor for a parabolic barrier. A prefactor is one saddle's rate divided by exp(−barrier/kT), so it includes the zero-point energy, which the barrier leaves out. Every method's rate has r²SCAN's prefactor, in which any other mode within 15 cm⁻¹ of zero counts as 15. The modes are the whole cell's, at the lower cutoff. Structures and charges are r²SCAN's. In, Ga and Zn count as bonded to O within 2.65, 2.35 and 2.5 Å, and to H within 2.45, 2.2 and 2.25. A bond to O is broken or made if it passes that by 0.15 Å on both sides. Coordinates are in Å from the O, the vacant site, the H or the middle of two H.", "film's_making": "The film is modelled by 7 cubic, periodic and stoichiometric cells of 161 atoms, with no surface and no hydrogen of their own. A learned potential cooled each from a melt, at 10 K/ps from 1,900 to 700 K, at no pressure. 1 more of this film's cells was dropped for beginning to crystallise. r²SCAN relaxed the cells to zero pressure, though a cube keeps a shear stress of about 1 GPa, and aged them: it put a vacancy (neutral, and +2) or a proton at each O, or a hydride beside each metal atom, relaxed, undid that and relaxed again, and kept any form that was over 0.04 eV lower with no O–O or metal–metal bond. A wider search can still find lower ones. A sputtered or ALD film isn't made so, and its structure may differ.", "known_errors": "At 34 sites r²SCAN's search was repeated with twice the effort and another seed. Of their 50 lowest barriers, 37 stayed within 0.05 eV. The rest moved by a median of 24%, and three several-fold, mostly as the defect began in another form. At the full cutoff and with opposite finite differences, 12 hops' r²SCAN prefactors moved by 0.08 of a decade (root mean square; 20%), but the harmonic approximation itself wasn't tested. Converged again in cells eight times as large, in r²SCAN at the lower cutoff, 61 barriers moved by 0.10 eV (root mean square; 12% of their mean), and most where the defect rearranges the film widely. Nine more had saddles whose filled level lay over r²SCAN's conduction edge or within 0.3 eV of it, and at least four of those ionised. Even with their electrons kept at the defect, the nine fell by 25% on average (17% in HSE06 at those structures), and two by over 75%. At the same structures, 31 r²SCAN barriers differed in VASP by 0.05 eV (root mean square; 6%). Against the RPA at the same structures, 36 barriers of defects with H were on average 12% lower in r²SCAN, and 7 to 8% in HSE06 and DD-PBE0, while HISS's scattered by 12%. For 24 of bare vacancies, the root mean square difference was 5% in HSE06 and DD-PBE0, 10% in r²SCAN and 14% in HISS.", "lab_check": "We found no measured barrier or rate that is known to be this defect's, so these values are unchecked. Models of films' anneals and transistors' drift that were built on like calculations have missed their tests against measurements.", "cell": {"atoms": "In28 Ga14 Zn28 O91", "side_Å": 12.71, "film's_density_g/cm³": 6.03}, "site": "cell 2, site 93 (In2GaZn), an O that was chosen at random, apart from its cell's others", "charges": [{"charge": "0", "start": {"vacant_O_site_in_the_perfect_film": {"its_metals_(and_how_many_O_each_has)": "Zn at 1.88 Å (4 O), Ga at 2.07 Å (5 O), In at 2.16 Å (6 O), In at 2.34 Å (6 O)", "Bader_charge_e": -1.3, "electron's_potential_energy_over_the_mean_at_O_eV": -0.06}, "hydrogen_is": "two H on metals", "hydrogen": [{"nearest_O_Å": 2.545, "its_metals": "Zn at 1.59 Å (3 O), In at 2.18 Å (5 O)", "other_H_Å": 2.622, "Bader_charge_e": -0.46}, {"nearest_O_Å": 2.529, "its_metals": "Ga at 1.69 Å (4 O), Zn at 1.69 Å (4 O)", "other_H_Å": 2.622, "Bader_charge_e": -0.45}]}, "search": "31 relaxations at neighbouring places, 16 NEBs and 20 saddles", "hops": [{"hop": "H moves among the metals", "saddles_on_the_way": 1, "H_moves_Å": [0.13, 2.25], "film's_change": {"furthest_move": "O by 1.54 Å", "move_over_0.5_Å": "1 O and 1 Ga", "bonds_broken": "2 In–O and 1 Ga–O", "bonds_made": "1 Zn–O"}, "saddle": {"its_unstable_mode_moves_most": "H", "hydrogen": [{"nearest_O_Å": 2.591, "its_metals": "Zn at 1.59 Å (3 O), In at 2.15 Å (5 O)", "other_H_Å": 3.132, "Bader_charge_e": -0.46}, {"nearest_O_Å": 2.42, "its_metals": "Ga at 1.58 Å (3 O), Zn at 2.06 Å (4 O)", "other_H_Å": 3.132, "Bader_charge_e": -0.43}], "atoms_within_3.5_Å_of_the_moving_H_xyz": "H 0.00 0.00 0.00; Ga 0.36 -1.26 0.88; Zn 1.90 0.73 -0.34; O -1.51 1.72 0.78; O 0.67 1.76 -1.63; O 2.17 -1.27 0.34; In -1.43 1.89 -1.32; O -0.73 -1.14 2.36; O -1.66 -0.16 -2.22; O -0.05 -2.88 0.00; O 1.52 2.49 0.76; In -2.38 0.18 1.88; H 1.29 0.40 2.82; In -0.21 2.65 2.19; Zn -2.86 -1.38 -1.34", "imaginary_wavenumber_cm⁻¹": 63}, "end": {"hydrogen_is": "two H on metals", "hydrogen": [{"nearest_O_Å": 2.644, "its_metals": "Zn at 1.59 Å (3 O), In at 2.10 Å (5 O)", "other_H_Å": 4.06, "Bader_charge_e": -0.45}, {"nearest_O_Å": 2.283, "its_metals": "Ga at 1.56 Å (3 O), Zn at 2.05 Å (4 O)", "other_H_Å": 4.06, "Bader_charge_e": -0.43}]}, "end_over_the_start_eV": {"r²SCAN": 0.34, "HSE06": 0.35, "DD-PBE0": 0.35, "HISS": 0.4, "HSE06, relaxed": 0.34}, "barrier_eV": {"r²SCAN": 0.58, "HSE06": 0.63, "DD-PBE0": 0.65, "HISS": 0.78, "HSE06, relaxed": 0.65}, "barrier's_range_across_methods": {"eV": 0.2, "percent_of_their_mean": 30}, "zero-point_change_eV": -0.04, "rates": {"100 °C": {"prefactor_THz": 23.0, "log10_of_the_rate_per_second": {"r²SCAN": 5.5, "HSE06": 4.8, "DD-PBE0": 4.6, "HISS": 2.8, "HSE06, relaxed": 4.6}, "range_in_decades": 2.7, "H's_rate_over_D's": 1.0}, "250 °C": {"prefactor_THz": 20.0, "log10_of_the_rate_per_second": {"r²SCAN": 7.7, "HSE06": 7.2, "DD-PBE0": 7.1, "HISS": 5.7, "HSE06, relaxed": 7.1}, "range_in_decades": 1.9, "H's_rate_over_D's": 1.0}, "400 °C": {"prefactor_THz": 20.0, "log10_of_the_rate_per_second": {"r²SCAN": 8.9, "HSE06": 8.6, "DD-PBE0": 8.5, "HISS": 7.4, "HSE06, relaxed": 8.4}, "range_in_decades": 1.5, "H's_rate_over_D's": 1.0}}}, {"hop": "from two H on metals to one H on metal and a hydroxyl", "saddles_on_the_way": 1, "H_moves_Å": [0.17, 1.91], "film's_change": {"furthest_move": "Ga by 0.76 Å", "move_over_0.5_Å": "1 Ga", "bonds_broken": "1 Ga–O and 1 Zn–O", "bonds_made": "1 Zn–O"}, "saddle": {"its_unstable_mode_moves_most": "H", "hydrogen": [{"nearest_O_Å": 2.522, "its_metals": "Zn at 1.58 Å (3 O), In at 2.17 Å (5 O)", "other_H_Å": 3.524, "Bader_charge_e": -0.45}, {"nearest_O_Å": 1.383, "next_O_Å": 2.71, "between_those_O_Å": 3.02, "nearest_O's_metals": "In at 2.11 Å (6 O), In at 2.13 Å (6 O), Zn at 2.25 Å (4 O), Zn at 2.35 Å (5 O)", "its_metals": "Zn at 1.81 Å (4 O), Ga at 1.97 Å (3 O)", "other_H_Å": 3.524, "Bader_charge_e": 0.07}], "atoms_within_3.5_Å_of_the_moving_H_xyz": "H 0.00 0.00 0.00; O 0.00 1.06 -0.88; Zn 1.67 0.48 0.50; Ga 0.04 -1.44 1.34; In -2.07 1.53 -0.70; O -2.00 1.21 1.38; O 0.95 2.24 1.33; O -2.28 -0.55 -1.59; O 2.65 0.28 -1.22; In 1.07 0.99 -2.70; O 1.94 -2.15 1.33; O -0.58 -3.11 0.58; O 0.82 -2.30 -2.14; Zn -0.99 -1.53 -2.74; O -1.15 -1.42 2.82; Zn 0.61 3.28 -0.41", "imaginary_wavenumber_cm⁻¹": 1379}, "end": {"hydrogen_is": "one H on metal and a hydroxyl", "hydrogen": [{"nearest_O_Å": 2.574, "its_metals": "Zn at 1.58 Å (3 O), In at 2.13 Å (5 O)", "other_H_Å": 4.22, "Bader_charge_e": -0.45}, {"nearest_O_Å": 0.981, "next_O_Å": 2.56, "between_those_O_Å": 2.81, "nearest_O's_metals": "In at 2.14 Å (6 O), In at 2.15 Å (6 O), Zn at 2.30 Å (5 O)", "other_H_Å": 4.22, "Bader_charge_e": 0.53}], "trapped_electrons": {"of_the_highest_filled_level": "Ga with 3 O has 22% (and gains 0.81 e), Zn with 3 O has 15% (and gains 0.38 e)", "closest_of_those_metals": "Ga–Zn at 2.46 Å, against 3.26 in the perfect film"}}, "end_over_the_start_eV": {"r²SCAN": 0.85, "HSE06": 0.88, "DD-PBE0": 0.91, "HISS": 1.13, "HSE06, relaxed": 0.91}, "barrier_eV": {"r²SCAN": 1.57, "HSE06": 1.7, "DD-PBE0": 1.74, "HISS": 2.05, "HSE06, relaxed": 1.72}, "barrier's_range_across_methods": {"eV": 0.49, "percent_of_their_mean": 28}, "zero-point_change_eV": -0.13, "rates": {"100 °C": {"prefactor_THz": 3700.0, "log10_of_the_rate_per_second": {"r²SCAN": -5.6, "HSE06": -7.4, "DD-PBE0": -7.9, "HISS": -12.2, "HSE06, relaxed": -7.7}, "range_in_decades": 6.6, "H's_rate_over_D's": 4.9}, "250 °C": {"prefactor_THz": 750.0, "log10_of_the_rate_per_second": {"r²SCAN": -0.2, "HSE06": -1.5, "DD-PBE0": -1.9, "HISS": -4.9, "HSE06, relaxed": -1.7}, "range_in_decades": 4.7, "H's_rate_over_D's": 2.3}, "400 °C": {"prefactor_THz": 430.0, "log10_of_the_rate_per_second": {"r²SCAN": 2.9, "HSE06": 1.9, "DD-PBE0": 1.6, "HISS": -0.8, "HSE06, relaxed": 1.7}, "range_in_decades": 3.7, "H's_rate_over_D's": 1.9}}}, {"hop": "from two H on metals to H₂", "saddles_on_the_way": 2, "H_moves_Å": [3.07, 0.91], "film's_change": {"furthest_move": "Zn by 0.57 Å", "move_over_0.5_Å": "1 Zn", "bonds_broken": "1 Zn–O"}, "saddle": {"its_unstable_mode_moves_most": "H", "hydrogen": [{"nearest_O_Å": 2.537, "its_metals": "Zn at 1.88 Å (2 O), Zn at 2.24 Å (4 O)", "other_H_Å": 0.964, "Bader_charge_e": -0.01}, {"nearest_O_Å": 2.474, "its_metals": "Zn at 1.78 Å (4 O), Ga at 2.02 Å (4 O)", "other_H_Å": 0.964, "Bader_charge_e": -0.3}], "atoms_within_3.5_Å_of_the_moving_H_xyz": "H 0.00 0.00 0.00; H -0.22 -0.28 -0.89; Zn 1.05 0.57 1.46; Ga -0.49 -2.16 -0.19; Zn 0.85 0.65 -1.97; O 0.21 2.33 -0.97; O -1.96 -1.51 0.69; In -1.48 2.20 0.54; O 1.29 -2.24 -0.89; O 2.72 0.30 -1.09; O -2.65 1.14 -0.90; In -1.48 -0.64 2.57; O 2.61 1.87 0.97; Ga 1.81 2.94 -0.33", "imaginary_wavenumber_cm⁻¹": 552}, "end": {"hydrogen_is": "H₂", "hydrogen": [{"nearest_O_Å": 2.264, "other_H_Å": 0.755, "Bader_charge_e": 0.02}, {"nearest_O_Å": 2.554, "other_H_Å": 0.755, "Bader_charge_e": -0.04}], "trapped_electrons": {"of_the_highest_filled_level": "Zn with 2 O has 26% (and gains 0.71 e), In with 5 O has 10% (and gains 0.30 e), Ga with 4 O has 5% (and gains 0.17 e)", "closest_of_those_metals": "Zn–Ga at 2.84 Å, against 3.24 in the perfect film"}}, "end_over_the_start_eV": {"r²SCAN": 0.91, "HSE06": 0.87, "DD-PBE0": 0.89, "HISS": 1.0, "HSE06, relaxed": 0.86}, "barrier_eV": {"r²SCAN": 1.76, "HSE06": 1.8, "DD-PBE0": 1.83, "HISS": 2.02, "HSE06, relaxed": 1.83}, "barrier's_range_across_methods": {"eV": 0.26, "percent_of_their_mean": 14}, "zero-point_change_eV": -0.07, "rates": {"100 °C": {"prefactor_THz": 220.0, "log10_of_the_rate_per_second": {"r²SCAN": -9.4, "HSE06": -9.9, "DD-PBE0": -10.4, "HISS": -13.0, "HSE06, relaxed": -10.3}, "range_in_decades": 3.6, "H's_rate_over_D's": 1.9}, "250 °C": {"prefactor_THz": 130.0, "log10_of_the_rate_per_second": {"r²SCAN": -2.8, "HSE06": -3.2, "DD-PBE0": -3.5, "HISS": -5.4, "HSE06, relaxed": -3.5}, "range_in_decades": 2.5, "H's_rate_over_D's": 1.6}, "400 °C": {"prefactor_THz": 110.0, "log10_of_the_rate_per_second": {"r²SCAN": 0.9, "HSE06": 0.6, "DD-PBE0": 0.3, "HISS": -1.1, "HSE06, relaxed": 0.4}, "range_in_decades": 2.0, "H's_rate_over_D's": 1.5}}}]}], "note_on_the_runs": "A run of rough relaxations has up to four, with the time of all and the steps of the longest.", "run_times": ["rough r²SCAN relaxations of a search, in our DFT code, 8 runs (162 atoms): 268 to 822 s each on 8 vCPUs (AMD EPYC, Intel Xeon).", "rough r²SCAN bands, with their saddles and descents, in our DFT code, 16 runs (162 atoms): 122 to 2,200 s each on 8 vCPUs (AMD EPYC).", "r²SCAN saddle search and single point, in our DFT code, 3 runs (162 atoms): 271 to 294 s each on 8 vCPUs (Intel Xeon).", "single points in HSE06, DD-PBE0, HISS, with the search for lower states, in our DFT code, 6 runs (162 atoms): 35 to 90 s each on one H200.", "HSE06 saddle search and single point, in our DFT code, 3 runs (162 atoms): 28 to 32 s each on one H200.", "r²SCAN relaxation and single point, in our DFT code, 3 runs (162 atoms): 143 to 275 s each on 8 vCPUs (AMD EPYC, Intel Xeon).", "HSE06 relaxation and single point, in our DFT code, 3 runs (162 atoms): 21 to 22 s each on one H200.", "the whole cell's rough r²SCAN force constants, by finite differences, in our DFT code, 4 runs (162 atoms): 149 to 154 s each on one H200."]}